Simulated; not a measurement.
{"material": "R-3 Ba₂BiSbO₆(01-12) on I-42d MgGeAs₂(001)", "family": "junctions of semiconductors and insulators", "design": {"substrate": "MgGeAs2", "film": "Ba2BiSbO6", "fit": 1}, "method": "One abrupt interface between two stoichiometric slabs in vacuum, at 0 K, with the film strained to the substrate. Indices are on the axes of each space group's standard setting. Each crystal was relaxed beforehand in r²SCAN+rVV10 in VASP. The learned potential PET-MAD ranked its faces and endings, and with D3 chose the arrangement, and but for magnetic metals and some other magnets set the film's thinning and inner displacements and each slab's far face, which DFT holds as they are. r²SCAN+rVV10 in our DFT code (PAW, 480 eV, dipole correction) relaxed up to 6 Å on each side of the interface, and the same atoms of each slab alone, for up to three pairs of endings. The values are those of the pair with the highest work of separation less the cost of its two cuts, which is the potential's. A further search with PET-MAD and D3 then tried Ba₂BiSbO₆(01-12) with further neutral cuts. Its best pair of endings was relaxed in the same way, with its next if that was within 0.5 J/m², unless the potential put them over 1.5 J/m² behind the first search's best. They're ranked against single points of the first search's leading pair on that build, whose relaxed bare substrate they use where they share it. In that ranking the cuts' costs are from the bare slabs' DFT energies. Any lead of under 0.4 J/m² then counts as a tie, as does one against a further pair that rests on the cost of a slab whose two faces are unlike. Band edges are those of the unstrained bulk crystals in HSE06, plus any spin–orbit shift, lined up by the atoms' potentials in each slab's middle, and followed to the interface along any field there. The spin–orbit shifts of Ba₂BiSbO₆ are HSE06's own, on that build. They're how far the whole zone's edges move, against the mean potential, when the coupling is turned on. The spin–orbit shifts of MgGeAs₂ are from r²SCAN in VASP.", "check_against_measurements": {"summary": "The valence offsets were compared with published measurements on 103 pairs, whatever face was measured, and the conduction offsets on 40, many of them derived from measured gaps. They were 0.91 and 0.93 eV off (root mean square). Half of the valence offsets were within 0.38 eV, but 19 missed by over 1 eV, and the worst by 3.9 eV. Sorted afterwards, those with a face that is said to be made neutral by a partly filled plane, or with a warning of a field, did no better than predicting no change, and those with a gap of over 6 eV were about 1.2 eV off. The work and the dipole are unchecked. About a fifth of the library was added after this comparison: most of its magnets, ordered alloys and semimetals, every crystal of over 24 atoms, and those with Pr, Nd or a noble gas.", "properties": {"valence offset": {"bar": "missed, with a mean error in a change of 0.92 eV, against a bar of 0.35 and 1.76 for predicting no change", "least_change_taken_as_resolved": "0.95 eV"}, "conduction offset": {"bar": "missed, with a mean error in a change of 0.70 eV, against a bar of 0.35 and 1.42 for predicting no change", "least_change_taken_as_resolved": "0.95 eV"}}}, "known_limit": "Our DFT code often warns that a k-mesh, which is shifted off Γ, lacks the crystal's symmetry. For 107 bulk crystals with that warning, the HSE06 gaps were within 0.1 eV of VASP's. Its effect on the slabs is untested.", "warnings": ["Nothing tests how far the two crystals would react in time, or whether this interface could be grown. Other faces, endings or oxygen contents can give very different values."], "caution": "Some of these results are doubtful; see the notes after them.", "substrate": {"formula": "MgGeAs2", "space_group": "I-42d", "lattice_lengths_A": [5.944, 5.944, 11.071], "face": "(001)", "cells_in_the_ending": 1, "outer_planes_before_relaxing": "As, MgGe at 1.4 Å, As₂ at 2.8 Å (the cut goes through a plane of As₂, and leaves it partly filled, with As)", "on_the_relaxed_bare_face": "each element's outermost atom lies at a depth of 0.0 Å for As, 1.2 Å for Mg and 1.6 Å for Ge", "hse06_gap_eV": 1.51, "r2scan_rvv10_gap_without_spin_orbit_coupling_eV": 1.26, "spin_orbit_coupling_included": true, "bare_ionisation_energy_eV": null, "bare_electron_affinity_eV": null}, "film": {"formula": "Ba2BiSbO6", "space_group": "R-3", "lattice_lengths_A": [6.066, 6.066, 14.669], "face": "(01-12)", "cells_in_the_ending": 1, "outer_planes_before_relaxing": "BiSbO₂, O₂ at 0.4 Å, Ba₂O at 2.3 Å, O at 2.5 Å", "on_the_relaxed_bare_face": "each element's outermost atom lies at a depth of 0.0 Å for Bi, 0.2 Å for O, 0.3 Å for Sb and 2.2 Å for Ba", "note": "The lattice lengths are the unstrained crystal's, and the bare levels the strained film's.", "hse06_gap_eV": 2.59, "r2scan_rvv10_gap_without_spin_orbit_coupling_eV": 2.34, "spin_orbit_coupling_included": true, "bare_ionisation_energy_eV": 5.2, "bare_electron_affinity_eV": 2.61}, "fit": "1 cell of Ba₂BiSbO₆(01-12) on 1 of MgGeAs₂(001), with [2-1-10] along [100], in 35.3 Å² and 82 atoms; the film is strained by −1.2% and −2.0% in the plane and +1.5% along its normal", "values": {"valence_offset_eV": -1.27, "conduction_offset_eV": -0.19, "work_of_separation_J_per_m2": null, "shortest_distance_across_A": 1.98, "interface_dipole_eV": null, "alignment": "staggered (type II), with the lower conduction edge in Ba₂BiSbO₆ and the higher valence edge in MgGeAs₂"}, "standard_errors": {}, "definitions": {"valence_offset_eV": "The film's valence edge less the substrate's.", "conduction_offset_eV": "The film's conduction edge less the substrate's.", "work_of_separation_J_per_m2": "The energy to part the interface into two relaxed slabs, with the film still strained.", "shortest_distance_across_A": "The shortest distance between an atom of the substrate and one of the film.", "interface_dipole_eV": "How far joining raises the film's levels against the substrate's, from where a common vacuum level puts them."}, "search": ["MgGeAs₂ ends, before relaxing and in one cell of its face, in As, MgGe at 1.4 Å, As₂ at 2.8 Å (the cut goes through a plane of As₂, and leaves it partly filled, with As)", "Ba₂BiSbO₆ ends, before relaxing and in one cell of its face, in BiSbO₂, O₂ at 0.4 Å, Ba₂O at 2.3 Å, O at 2.5 Å"], "other_endings": null, "bonding": "shortest distance across 1.98 Å (O–Mg, the film's atom first); contacts within 1.17 times their covalent radii and 0.7 Å of both atoms' shortest: O–Mg 5.7 per nm² at 1.98–2.06 Å, Sb–As 2.8 per nm² at 2.62 Å", "structure": {"cell_A": [[5.944, 0.0, 0.0], [0.0, 5.944, 0.0], [0.0, 0.0, 57.6]], "symbols": "As Mg Ge As As Mg Ge As As Mg Ge As As Mg Ge As As Mg Ge As As Mg Ge As As Mg Ge As As Mg Ge As O Ba Ba O O O Bi Sb O O O Ba Ba O O O Bi Sb O O O Ba Ba O O O Bi Sb O O O Ba Ba O O O Bi Sb O O O Ba Ba O O O Bi Sb O O", "substrate_atoms": 32, "positions_from_the_learned_potential_A": [[3.68, 4.07, 7.28], [5.73, 3.31, 8.62], [3.32, 5.51, 8.98], [1.44, 4.6, 10.17], [4.55, 1.36, 10.06], [2.98, 2.93, 11.5], [0.0, 0.03, 11.57], [1.34, 1.49, 12.93], [4.61, 4.46, 12.93], [2.97, 0.0, 14.31], [0.0, 2.97, 14.31], [4.46, 1.63, 15.69], [1.49, 4.31, 15.69], [0.0, 0.0, 17.08], [2.97, 2.97, 17.08], [4.31, 4.46, 18.46], [1.63, 1.49, 18.46], [0.0, 2.97, 19.84], [2.97, 0.0, 19.84], [1.49, 4.61, 21.23], [4.46, 1.34, 21.23], [2.97, 2.97, 22.61], [0.0, 0.0, 22.61], [1.41, 1.43, 24.01], [4.57, 4.47, 23.98], [3.06, 0.03, 25.56], [0.0, 2.94, 25.29], [4.43, 1.85, 26.83], [1.12, 4.54, 26.76], [5.77, 1.14, 29.08], [3.67, 4.02, 27.66], [1.64, 3.04, 28.56], [3.6, 0.82, 50.32], [3.49, 3.59, 50.16], [0.4, 0.65, 50.16], [0.28, 3.74, 50.13], [2.15, 4.73, 48.26], [1.49, 2.01, 48.23], [3.41, 0.71, 48.14], [0.45, 3.7, 48.13], [5.38, 5.42, 48.03], [4.69, 2.68, 48.0], [0.6, 3.71, 46.11], [0.45, 0.78, 45.86], [3.4, 3.72, 45.86], [3.2, 0.8, 45.65], [5.0, 1.96, 43.86], [4.54, 5.14, 43.81], [0.43, 3.78, 43.69], [3.4, 0.8, 43.69], [2.26, 2.42, 43.58], [1.8, 5.6, 43.53], [3.6, 0.83, 41.69], [3.41, 3.81, 41.53], [0.43, 0.82, 41.52], [0.23, 3.8, 41.36], [2.03, 4.98, 39.52], [1.57, 2.21, 39.48], [3.4, 0.85, 39.36], [0.43, 3.83, 39.36], [5.24, 5.44, 39.24], [4.77, 2.68, 39.19], [0.63, 3.85, 37.35], [0.43, 0.89, 37.2], [3.4, 3.84, 37.18], [3.2, 0.88, 37.03], [5.0, 2.06, 35.19], [4.54, 5.24, 35.14], [0.43, 3.88, 35.02], [3.4, 0.9, 35.03], [2.24, 2.48, 34.91], [1.83, 5.67, 34.86], [3.67, 0.91, 32.95], [3.42, 3.9, 32.95], [0.38, 0.92, 32.9], [0.05, 4.03, 32.67], [1.99, 5.26, 31.27], [1.84, 2.46, 31.41], [3.25, 0.98, 30.76], [0.56, 3.96, 30.75], [5.41, 5.55, 30.26], [5.15, 2.5, 30.48]], "relaxed_positions_A": [[3.68, 4.07, 7.28], [5.73, 3.31, 8.62], [3.32, 5.51, 8.98], [1.44, 4.6, 10.17], [4.55, 1.36, 10.06], [2.98, 2.93, 11.5], [0.0, 0.03, 11.57], [1.34, 1.49, 12.93], [4.61, 4.46, 12.93], [2.97, 0.0, 14.31], [0.0, 2.97, 14.31], [4.46, 1.63, 15.69], [1.49, 4.31, 15.69], [0.0, 0.0, 17.08], [2.97, 2.97, 17.08], [4.31, 4.46, 18.46], [1.63, 1.49, 18.46], [0.0, 2.97, 19.84], [2.97, 0.0, 19.84], [1.49, 4.61, 21.23], [4.46, 1.34, 21.23], [2.97, 2.97, 22.61], [0.0, 0.0, 22.61], [1.39, 1.45, 24.02], [4.56, 4.48, 23.99], [3.06, 0.06, 25.54], [-0.01, 2.96, 25.3], [4.42, 1.87, 26.85], [1.12, 4.57, 26.79], [5.75, 1.09, 29.08], [3.68, 4.07, 27.74], [1.64, 3.02, 28.54], [3.63, 0.81, 50.3], [3.52, 3.58, 50.14], [0.43, 0.64, 50.14], [0.31, 3.73, 50.11], [2.18, 4.72, 48.24], [1.52, 2.0, 48.21], [3.44, 0.71, 48.11], [0.48, 3.7, 48.11], [5.41, 5.41, 48.01], [4.72, 2.67, 47.98], [0.63, 3.71, 46.09], [0.48, 0.77, 45.84], [3.43, 3.71, 45.83], [3.23, 0.79, 45.63], [5.03, 1.95, 43.84], [4.57, 5.13, 43.79], [0.46, 3.77, 43.67], [3.43, 0.8, 43.67], [2.29, 2.41, 43.55], [1.83, 5.59, 43.5], [3.63, 0.82, 41.67], [3.44, 3.8, 41.51], [0.46, 0.81, 41.5], [0.26, 3.8, 41.34], [2.06, 4.97, 39.5], [1.6, 2.21, 39.46], [3.43, 0.85, 39.34], [0.46, 3.82, 39.34], [5.27, 5.43, 39.22], [4.8, 2.67, 39.17], [0.66, 3.84, 37.33], [0.46, 0.88, 37.17], [3.43, 3.84, 37.16], [3.23, 0.88, 37.0], [5.03, 2.05, 35.17], [4.57, 5.23, 35.12], [0.46, 3.87, 34.99], [3.43, 0.89, 35.0], [2.27, 2.47, 34.9], [1.86, 5.66, 34.86], [3.68, 0.88, 32.93], [3.46, 3.89, 32.92], [0.4, 0.9, 32.87], [0.1, 4.01, 32.69], [2.01, 5.25, 31.26], [1.88, 2.44, 31.41], [3.26, 0.96, 30.73], [0.58, 3.93, 30.76], [5.41, 5.52, 30.31], [5.17, 2.44, 30.53]], "largest_force_eV_per_A": 0.027}, "notes_on_the_results": {"warnings": ["MgGeAs₂'s bare levels, and so the dipole, are those of its partly filled plane, and may be far from a real surface's. So may the line-up, where the crystals hardly bond.", "The slab of Ba₂BiSbO₆ carries a field, by which its levels are put 0.17 eV lower at the interface than in its middle. The values are less sure for that.", "The joined cell has rearranged, moving an atom of As in MgGeAs₂ by 1.8 Å, and another search could end elsewhere.", "In the joined cell, through much of the slab of Ba₂BiSbO₆, some distances between neighbours have changed by about 0.3 Å beyond any strain, so it may no longer have the structure that is named.", "The comparison with measurements was made on an earlier build than this pair's runs, and wasn't repeated on theirs.", "The comparison with measurements had no search of the whole zone, and took every spin–orbit shift from r²SCAN, so it doesn't test how the edges of Ba₂BiSbO₆ are found here."], "why_null": "Values of bare_ionisation_energy_eV, bare_electron_affinity_eV, work_of_separation_J_per_m2, interface_dipole_eV and other_endings that aren't known to be sound are left out."}, "run_times": ["structure search with the learned potential PET-MAD and D3 (82 atoms): 326 s on 16 vCPUs (AMD EPYC).", "r²SCAN+rVV10 potentials and edges of a bulk crystal in our DFT code, 2 runs (8 to 10 atoms): 5 to 6 s each on 16 vCPUs (AMD EPYC).", "HSE06 band edges of a bulk crystal in our DFT code, 2 runs (8 to 10 atoms): 11 to 21 s each on 16 vCPUs (AMD EPYC, Intel Xeon).", "r²SCAN+rVV10 relaxation of a slab in our DFT code, 5 runs (32 to 82 atoms): 50 to 375 s each on 16 vCPUs (AMD EPYC).", "r²SCAN+rVV10 single point of a slab in our DFT code, 5 runs (32 to 82 atoms): 24 to 131 s each on 16 vCPUs (AMD EPYC).", "structure search with the learned potential PET-MAD and D3 (82 atoms): 408 s on 16 vCPUs (AMD EPYC).", "r²SCAN+rVV10 single point of a slab in our DFT code, 2 runs (82 atoms): 148 to 236 s each on 16 vCPUs (AMD EPYC, Intel Xeon).", "r²SCAN+rVV10 single point of a slab in our DFT code, 5 runs (32 to 82 atoms): 50 to 276 s each on 8 vCPUs (AMD EPYC, Intel Xeon).", "potentials and band edges of a bulk crystal in our DFT code, in r²SCAN+rVV10, 2 runs (8 to 10 atoms): 6 to 11 s each on 16 vCPUs (AMD EPYC, Intel Xeon).", "r²SCAN+rVV10 relaxation of a slab in our DFT code, 4 runs (50 to 82 atoms): 40 to 320 s each on 16 vCPUs (AMD EPYC).", "energies of bare slabs, with their faces cut and relaxed, in the learned potential PET-MAD with D3, 2 runs (50 atoms): 47 to 55 s each on 4 vCPUs (AMD EPYC).", "HSE06 band edges of MgGeAs₂, at listed points and over the zone, in our DFT code (8 atoms): 18 s on 16 vCPUs (AMD EPYC).", "HSE06 band edges of Ba₂BiSbO₆, at listed points and over the zone, in our DFT code (10 atoms): 13 s on 16 vCPUs (AMD EPYC).", "HSE06 band edges of Ba₂BiSbO₆ over the zone, without and with spin–orbit coupling, each started from r²SCAN, in our DFT code (10 atoms): 150 s on 16 vCPUs (Intel Xeon)."]}